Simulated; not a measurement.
{"series": "Local modes of N_O in bixbyite Y₂O₃, by charge", "what_changes": "the charge", "about": "These values are gathered from the members' own records, and the series may have further members that aren't given here. A pair of members is compared in the methods that have both. The methods disagree on it if two put it in opposite orders, each by more than any stated margin, and it's otherwise too close to tell if one is within that margin. Signs are counted likewise. A percentage is null where the mean size is within the margin. Agreement between methods doesn't show that they're right.", "quantities": [{"quantity": "the harmonic wavenumber of the highest local vibrational mode of the defect's light atoms and their neighbours, in cm⁻¹", "methods_and_checks": ["Plane-wave PAW DFT in VASP, by finite displacements, in cells of 64 to 224 sites. Each method relaxes the defect itself, on one fixed lattice. A mode counts as local only outside the host's phonon bands, so a defect with none may still vibrate faster than one whose mode lies in a gap between them. Another method's value is for the mode that is highest in r²SCAN, though it may not be that method's own highest. It's r²SCAN's value times their ratio, which may be from a smaller cell or fewer k-points. A small v is a vacancy. For modes of heavier atoms, r²SCAN passed a check against 45 measured lines in semiconductors, with none in an oxide. It found no mode for one. Its harmonic values of the rest were 2.0% off on average and 9% at worst, and its changes between defects in one host were 8% off, with the right sign in 269 of the 270 that were over 3%. HSE06 was about 2% off, and PBEsol and RPBE 3 to 4% too low."], "members": [{"member": "-1", "note": "In r²SCAN it lies 6% above the host's phonon bands. The light atom with the largest share is N (69%), which is nearest to Y at 2.21 Å and Y at 2.23 Å.", "r²SCAN": 657.0, "HSE06": 657.0, "PBEsol": 635.0, "RPBE": 649.0}, {"member": "+2", "note": "In r²SCAN it lies 64% above the host's phonon bands. The light atom with the largest share is N (55%), which is nearest to O at 1.39 Å and Y at 2.30 Å.", "r²SCAN": 1015.0, "HSE06": 1095.0, "PBEsol": 1034.0, "RPBE": 997.0}, {"member": "+4", "note": "In r²SCAN it lies 74% above the host's phonon bands. The light atom with the largest share is N (59%), which is nearest to O at 1.37 Å and O at 1.37 Å.", "r²SCAN": 1079.0, "HSE06": 1148.0, "PBEsol": 1063.0, "RPBE": 1042.0}], "agreement": {"margin": 10.0, "all methods": {"on_each_member's_sign": {"agree": 3, "disagree": 0}, "on_each_pair's_order": {"agree": 3, "disagree": 0}}, "HSE06 against r²SCAN": {"on_each_member's_sign": {"agree": 3, "disagree": 0}, "on_each_pair's_order": {"agree": 3, "disagree": 0}, "mean_difference": 49.7, "mean_absolute_difference_as_percent_of_the_mean_size": 5.4, "mean_absolute_difference_in_changes_between_members_as_percent_of_their_mean_size": 19.0}, "PBEsol against r²SCAN": {"on_each_member's_sign": {"agree": 3, "disagree": 0}, "on_each_pair's_order": {"agree": 3, "disagree": 0}, "mean_difference": -6.33, "mean_absolute_difference_as_percent_of_the_mean_size": 2.1, "mean_absolute_difference_in_changes_between_members_as_percent_of_their_mean_size": 9.7}, "RPBE against r²SCAN": {"on_each_member's_sign": {"agree": 3, "disagree": 0}, "on_each_pair's_order": {"agree": 3, "disagree": 0}, "mean_difference": -21.0, "mean_absolute_difference_as_percent_of_the_mean_size": 2.3, "mean_absolute_difference_in_changes_between_members_as_percent_of_their_mean_size": 6.9}}}]}